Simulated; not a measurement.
{"series": "Pairs of In on a site of Ga with a defect between the sites in wurtzite GaN, at the charge +1", "what_changes": "the partner", "about": "These values are gathered from the members' own records, and the series may have further members that aren't given here. A pair of members is compared in the methods that have both. The methods disagree on it if two put it in opposite orders, each by more than any stated margin, and it's otherwise too close to tell if one is within that margin. Signs are counted likewise. A percentage is null where the mean size is within the margin. Agreement between methods doesn't show that they're right.", "quantities": [{"quantity": "the relaxation volume with the Fermi level tied to the conduction band's edge, in Å³", "methods_and_checks": ["Plane-wave PAW DFT, from supercells' stresses, with each method on its own lattice. Against measurements, and as a share of their mean size, HSE06 missed the volumes of 12 dopants in Si, Ge, GaAs and diamond by 20% on average, the pressure shifts of 16 levels in Si, Ge, GaAs and InP by 19%, and the traceless dipoles of 6 defects in Si and diamond by 26%, with every clear sign right. Most of those levels' shifts are largely the band's own. No other host was checked, and so no oxide or nitride."], "members": [{"member": "an interstitial Ga", "HSE06": 32.8, "DD-r²SCAN": 32.3, "r²SCAN": 32.9}, {"member": "an interstitial H", "HSE06": 16.6, "DD-r²SCAN": 16.4, "r²SCAN": 16.7}], "agreement": {"margin": 0.7, "all methods": {"on_each_member's_sign": {"agree": 2, "disagree": 0}, "on_each_pair's_order": {"agree": 1, "disagree": 0}}, "DD-r²SCAN against HSE06": {"on_each_member's_sign": {"agree": 2, "disagree": 0}, "on_each_pair's_order": {"agree": 1, "disagree": 0}, "mean_difference": -0.35, "mean_absolute_difference_as_percent_of_the_mean_size": 1.4, "mean_absolute_difference_in_changes_between_members_as_percent_of_their_mean_size": 1.9}, "r²SCAN against HSE06": {"on_each_member's_sign": {"agree": 2, "disagree": 0}, "on_each_pair's_order": {"agree": 1, "disagree": 0}, "mean_difference": 0.1, "mean_absolute_difference_as_percent_of_the_mean_size": 0.4, "mean_absolute_difference_in_changes_between_members_as_percent_of_their_mean_size": 0.0}}}]}